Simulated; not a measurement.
{"property": "ideal tensile strength", "host": "WC", "host_structure": "WC-type", "load": "tension along [2 -1 -1 0]", "hydrostatic_pressure_GPa": -2, "series": ["The ideal strength of WC-type WC in tension along [2 -1 -1 0], by pressure"], "definition": "The crystal is stretched along [2 -1 -1 0], which is z, with its atoms and the other five stresses relaxed. The x axis is along [0 0 0 1]. The pressure, which is negative in tension, is applied first and kept. Strains are from that state, and stresses are beyond it. The ideal strength is the first peak of the true stress against the engineering strain, along a path that keeps the cell's periodicity and the symmetry that the load leaves. It is an upper bound for a crystal with no defects, and real ones usually fail far below it.", "method": "r²SCAN, PBEsol and RPBE each relaxed the crystal and followed its own path, in VASP 6.6.1 (a patched build), in a cell of 2 atoms with 9,261 k-points and Methfessel–Paxton smearing of 0.2 eV. All values are from plane waves to 600 eV and the PAW datasets W_sv_GW and C_GW_new. Stresses were corrected for the basis's Pulay stress. An optimiser of ours relaxed whatever the load's symmetry leaves free, until what was left should change the stress by about 1% or 0.02 GPa, though a point, even the peak, can be some 6% high where the crystal is about to give way. The highest point was then nudged, within that symmetry, and relaxed again more tightly. A fall of under 2% or 0.12 GPa isn't counted as a peak. The peak is the highest calculated point, so its strain can be off by half a step, and its stress can be about 2% low. The runs had no spin, and at the highest stress a start from parallel moments found no lower state. r²SCAN's path was tested near its highest stress, and further back if it was unstable there. The test took the phonons by finite displacements (Phonopy), at the 16 wavevectors of a supercell of 32 atoms with 216 k-points, and long waves in every direction from the elastic constants under that stress. It misses instabilities at other wavevectors, and any that has healed by that strain. Wavevectors are in the conventional cell's reciprocal vectors. There is no spin–orbit coupling, zero-point motion or temperature.", "known_errors": "Values of this sort haven't been checked against measurements. In a sample of cases, a finer k-mesh with less smearing moved most peaks by under 1%, but several metals' by up to 7%. Where a curve pauses, the mesh can also decide whether that pause counts as the first peak, and so change the value severalfold. Single points in a second code, our DFT code, on the same structures gave most peak stresses within 2%, and all over 1 GPa within 6%. A metal's first slope is less certain than its peak. ", "peak_stress_GPa": {"r2SCAN": 67.9, "PBEsol": 65.5, "RPBE": 61.2}, "agreement": "The methods span 6.7 GPa, or 10% of their mean size.", "strain_at_the_peak_percent": {"r2SCAN": 25.0, "PBEsol": 22.5, "RPBE": 25.0}, "how_the_path_ends": {"r2SCAN, PBEsol and RPBE": "The stress passes through a smooth peak."}, "earlier_instability": "In r²SCAN no tested phonon or long wave is clearly unstable at a strain of 20.0%, where the stress is 97% of its highest.", "unstrained_crystal": {"space_group": "P-6m2 (187)", "conventional_cell_to_which_the_indices_refer": {"r2SCAN": {"a_ang": 2.917, "c_ang": 2.84, "gamma": 120.0}, "PBEsol": {"a_ang": 2.905, "c_ang": 2.832, "gamma": 120.0}, "RPBE": {"a_ang": 2.939, "c_ang": 2.861, "gamma": 120.0}}, "structure_r2SCAN": {"cell_ang": [[0.0, 0.0, 2.917], [0.0, -2.526, -1.459], [2.84, 0.0, 0.0]], "atoms_ang": ["W 0.000 0.000 0.000", "C 1.420 -1.684 0.000"]}}, "path_r2SCAN": {"columns": ["strain_percent", "stress_GPa", "enthalpy_meV_per_atom", "volume_change_percent", "strain_along_x_percent", "strain_along_y_percent", "the_W–C_bond_that_stretches_most_ang"], "rows": ["0.0 | -0.01 | 0.0 | 0.0 | 0.0 | 0.0 | 2.203", "1.0 | 6.12 | 2.0 | 0.6 | -0.1 | -0.3 | 2.209", "2.5 | 14.6 | 12.1 | 1.4 | -0.3 | -0.8 | 2.218", "5.0 | 26.8 | 45.7 | 2.8 | -0.6 | -1.5 | 2.235", "7.5 | 37.4 | 96.8 | 4.2 | -0.9 | -2.2 | 2.254", "10.0 | 46.3 | 162.9 | 5.7 | -1.1 | -2.8 | 2.274", "12.5 | 53.2 | 240.4 | 7.0 | -1.4 | -3.6 | 2.293", "15.0 | 58.4 | 326.5 | 8.1 | -1.6 | -4.5 | 2.312", "17.5 | 62.7 | 419.2 | 9.2 | -1.9 | -5.3 | 2.333", "20.0 | 65.8 | 516.3 | 10.4 | -2.0 | -6.1 | 2.354", "22.5 | 67.7 | 615.9 | 11.4 | -2.2 | -7.0 | 2.375", "25.0 | 67.9 | 715.6 | 11.8 | -2.5 | -8.3 | 2.392", "27.5 | 67.7 | 813.7 | 12.3 | -2.7 | -9.5 | 2.412", "30.0 | 66.1 | 907.9 | 12.2 | -2.9 | -11.1 | 2.427"]}, "tests_of_stability_r2SCAN": {"columns": ["strain_percent", "lowest_phonon", "stiffness_of_the_softest_long_wave_GPa"], "rows": ["20.0 | 3.35 THz at q = (0, 0, 0.5) | 49.5"]}, "path_PBEsol_strain_percent_and_stress_GPa": "0.0 0.01; 1.0 6.02; 2.5 14.4; 5.0 26.4; 7.5 36.7; 10.0 45.4; 12.5 52.1; 15.0 57.4; 17.5 61.5; 20.0 64.3; 22.5 65.5; 25.0 65.5; 27.5 64.9; 30.0 60.6", "path_RPBE_strain_percent_and_stress_GPa": "0.0 0.0; 1.0 5.62; 2.5 13.4; 5.0 24.6; 7.5 34.1; 10.0 42.1; 12.5 48.3; 15.0 53.1; 17.5 56.8; 20.0 59.4; 22.5 61.0; 25.0 61.2; 27.5 61.0; 30.0 59.7", "at_the_highest_stress_r2SCAN": {"space_group": "Amm2 (38)", "stresses_xx_yy_zz_yz_xz_xy_GPa_tension_positive": [0.0, -0.01, 67.9, 0.0, 0.0, 0.0], "bonds_in_the_cell_with_their_lengths_unstrained_and_here_ang": ["4 W–C: 2.20 to 2.39", "2 W–C: 2.20 to 2.13"], "structure": {"cell_ang": [[0.0, 0.0, 3.646], [0.0, -2.317, -1.823], [2.77, 0.0, 0.0]], "atoms_ang": ["W 0.000 0.040 0.000", "C 1.385 -1.584 0.000"]}}, "run_times": ["r²SCAN relaxation of the crystal, in VASP, 2 runs (2 atoms): 76 to 256 s each on 16 vCPUs (AMD EPYC).", "r²SCAN relaxations along the path, in VASP (2 atoms): 1,322 s on 16 vCPUs (AMD EPYC).", "r²SCAN single point at the peak, and a trial of moments, in VASP (2 atoms): 279 s on 16 vCPUs (AMD EPYC).", "r²SCAN phonons and stiffness of the unstrained crystal, in VASP (32 atoms): 1,684 s on 32 vCPUs (Intel Xeon).", "r²SCAN phonons and stiffness of the strained crystal, in VASP (32 atoms): 6,277 s on 32 vCPUs (AMD EPYC).", "PBEsol relaxation of the crystal, in VASP (2 atoms): 68 s on 16 vCPUs (AMD EPYC).", "PBEsol relaxations along the path, in VASP (2 atoms): 780 s on 16 vCPUs (AMD EPYC).", "RPBE relaxation of the crystal, in VASP (2 atoms): 54 s on 16 vCPUs (AMD EPYC).", "RPBE relaxations along the path, in VASP (2 atoms): 600 s on 16 vCPUs (AMD EPYC)."]}